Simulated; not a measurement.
{"formula": "Bi2RuO6", "space_group": "C2/m", "property": "pair of antisites", "of": {"defect": "Bi and Ru on each other's sites", "charge": 0}, "method": {"name": "r²SCAN supercell, relaxed in a fixed cell", "program": "dft", "known_error": "It wasn't checked against measurement; in our tests larger cells changed it by up to 0.52 eV, and may change it by more where the two atoms aren't neighbours or leave their sites."}, "notes": ["Only the neutral defect was calculated, though in a crystal with a gap a charged one may cost less.", "An element's sites are numbered in the order in which the structure lists them.", "The values leave out spin–orbit coupling.", "The remaining notes are on the crystal's structure and ground state.", "The magnetic orders were compared without spin–orbit coupling, which is strong on Ru, and can change which is lowest.", "r²SCAN can choose the wrong magnetic order, or give one to a crystal that really has none."], "caution": "The crystal's structure or ground state is in some doubt; see the notes after the results.", "structure": {"cell": {"a": 15.847, "b": 3.809, "c": 8.065, "beta": 102.05}, "sites": [["Bi", "4i", 0.1628, 0, 0.0709], ["Bi", "4i", 0.1771, 0, 0.6066], ["Ru", "4i", 0.4977, 0, 0.2951], ["O", "4i", 0.0045, 0, 0.7016], ["O", "4i", 0.2312, 0, 0.3635], ["O", "4i", 0.2549, 0, 0.8827], ["O", "4i", 0.3887, 0, 0.1691], ["O", "4i", 0.4258, 0, 0.8362], ["O", "4i", 0.4222, 0, 0.4892]], "relaxed_in": "r²SCAN", "starting_structure": "a guess, made by putting other elements into another crystal's structure, and relaxing or resizing it with learned potentials"}, "values": {"energy_to_exchange_two_nearby_atoms_eV": null}, "ground_state": {"method": "r²SCAN", "program": "dft", "energy_above_hull_meV_per_atom": 0, "magnetic_order": "antiferromagnetic"}, "notes_on_the_results": {"notes": ["Its energy isn't settled. Of the 54 atoms over 5.0 Å away, it moves 2 by more than the 0.5 Å that is allowed. The largest such move is O's 0.71 Å, so the supercell may be too small for it, or the crystal unstable. In a supercell of 108 atoms that repeats every 10.2 Å, the calculation gave 2.07 eV for the exchange of Bi2–Ru (3.88 Å). The swap is set against the supercell relaxed without it, which lies 0.17 eV under the undistorted crystal. A lone swap's energy in this crystal may be very different, so nothing here counts as a value. A learned potential (PET-OMat) finds the crystal itself ready to distort, as DFT does, so DFT started from the undistorted crystal. Other minima weren't looked for, and one may be lower.", "The remaining notes are on the crystal's structure and ground state.", "The ground state's band edges weren't searched for again with spin–orbit coupling, so its gap with that may be too wide.", "Without a U, the gap in r²SCAN of a compound with moments on an open d shell can be several times too narrow."]}, "run_times": {"this_property": ["The learned potential PET-OMat, relaxations of a supercell with an antisite pair (108 atoms, 3 defect positions): 93 s on 16 vCPUs (AMD EPYC).", "r²SCAN relaxation in a fixed cell, 5 runs (108 atoms, 8 k-points, spin-polarised): from 2.0 min (7 steps) to 7.0 min (13 steps) on 16 vCPUs, summing to 27 min.", "r²SCAN single point, 8 runs (spin-polarised): from 11 s (36 atoms, 24 k-points) to 4.4 min (108 atoms, 36 k-points) on 16 vCPUs, summing to 18 min.", "Together these used 12 vCPU-hours.", "Its runs, timed or not, include those on the perfect crystal."]}}